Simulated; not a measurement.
{"capacitor": "A film of wurtzite Al₀.₆₇Sc₀.₃₃N (0001), 8 cation planes thick, at the polar bulk's lattice, between Re(0001) electrodes", "model": "It's a periodic stack at 0 K, which starts as one domain with abrupt, coherent interfaces, though the search may move their outermost anions. One slab of the electrode joins the film's top to the next image's bottom, which shorts the capacitor. The cell's area is 27.6 Å², each plane has 3 of the film's cations, and the electrodes are strained onto it. The alloy is one ordered arrangement, with the same composition in every layer, and its rarer cations in zigzag chains of neighbours across the film, so its gap can differ from a random alloy's. Unless a change is named, the film starts stoichiometric, in whole bilayers. Polarisation is counted from the flat, layered form's, so it points to the metal-polar face.", "method": "Plane-wave PAW DFT in VASP 6.6.1 at 520 eV, with 6 irreducible k-points, Gaussian smearing of 0.15 eV and no spin. For each face the learned potential PET-MAD proposed structures, from a basin-hopping search of the registry and the outermost atoms' places, at one orientation of the electrode. The whole stack's atoms and its third cell vector were then relaxed in r²SCAN+rVV10, with PET-MAD proposing the steps. Every other method is a single point on that structure. A barrier is the distance from the Fermi level to the film's band edge, extrapolated to its outermost cations along the straight line of the electrostatic potential at its middle's atoms, whose slope is the field. In a polar (001) fluorite that line is fitted with a tail from each face, which falls to 31% a plane, so its field is the one that the middle would have without the faces' distortions. r²SCAN+rVV10's edges are those of a crystal that repeats the film's middle, on a Γ-centred mesh and without spin–orbit coupling. Each other method's edges are those, moved by its difference from r²SCAN+rVV10 in the bulk. r²SCAN+rVV10, PBEsol, LDA and RPBE, whose gaps are too small, are each self-consistent in the whole stack, as is TASK, whose gap is wider. The values with HSE06's edges keep r²SCAN+rVV10's potential and Fermi level in the stack. Here HSE06 is also self-consistent in the whole stack, electrode included, on a coarser mesh of 2 irreducible k-points. Its difference from r²SCAN+rVV10 on that mesh is added to r²SCAN+rVV10's values on the usual one. A hybrid isn't reliable in metals, so neither HSE06 value is a reference for the other. As a second code, Quantum ESPRESSO 7.5 repeats PBEsol on the same structure and k-points, with PseudoDojo's norm-conserving pseudopotentials at 84 Ry.", "known_errors": "These ideal interfaces miss our marks against measured ones, which are rough, oxidised and full of defects. Our 52 barriers with HSE06's edges are a mean of 0.6 eV (28%) off, counting three that we couldn't calculate as wholly wrong, and their changes between electrodes 0.47 eV (94%), with 71% of signs right. In GaN the Fermi level always came out too near the valence band, by up to 1.2 eV. In our own tests, HSE06 in the whole stack differed from its edges alone by a mean of 0.15 eV, and by up to 0.7 (25%). An electrode twice as thick moved two stacks' barriers by up to 0.07 eV (3%), and Quantum ESPRESSO matched VASP's PBEsol barriers to a mean of 0.01 eV (under 1%). Faces of nearly the same energy can have very different barriers, and the search can miss a lower one. Between HfO₂, Hf₀.₅Zr₀.₅O₂ and ZrO₂ on one electrode, beyond the usual shift between those films, 30% of the barriers differed by over 0.25 eV (14% of their mean), and the worst by 2.5 eV, which can reverse the change on switching. So such a difference may come from the face that was found, and not from the film or electrode.", "numerical_checks": "The relaxation took 7 DFT points, and left a largest force of 0.021 eV/Å. A single point with spin ended with no moment over 0.05 µB. A finer k-mesh moves PBEsol's barriers by up to 0.024 eV (0.8% of its gap), and the voltage across the film from 0.118 to 0.100 V (by 15%).", "the_film's_bulk": {"lattice": "stress-free", "atoms_in_its_cell": 12, "that_cell's_r²SCAN+rVV10_edges_A": [5.636, 5.657, 4.96], "angles_deg": [90.0, 90.0, 119.9], "gaps_eV": {"r²SCAN+rVV10": 3.28, "PBEsol": 2.8, "LDA": 2.75, "RPBE": 2.94, "TASK": 3.93, "HSE06": 4.2}, "the_polar_phase's_r²SCAN+rVV10_polarisation_across_the_film_uC_per_cm2": 106.3, "its_PBEsol_optical_permittivity": 5.7}, "the_electrodes": {"crystal": "hcp Re", "face": "Re(0001)", "r²SCAN+rVV10_bulk_a_b_c_A": [2.756, 2.756, 4.456], "principal_strains_to_fit_the_film_percent": [2.8, 2.3], "atomic_planes": 6, "atoms_in_its_first_plane": {"Re": 4}}, "outcome_polarised_upwards": "It stays polar, with 101% of the bulk's polarisation across its middle.", "barriers_at_the_bottom_and_top_eV": {"HSE06's edges on r²SCAN+rVV10's line-up": {"for_electrons": [1.55, 1.65], "for_holes": [2.69, 2.59]}, "r²SCAN+rVV10": {"for_electrons": [1.21, 1.31], "for_holes": [2.12, 2.02]}, "PBEsol": {"for_electrons": [0.95, 1.06], "for_holes": [1.9, 1.78]}, "LDA": {"for_electrons": [0.91, 1.01], "for_holes": [1.88, 1.78]}, "RPBE": {"for_electrons": [1.04, 1.17], "for_holes": [1.95, 1.82]}, "TASK": {"for_electrons": [1.58, 1.66], "for_holes": [2.39, 2.31]}, "HSE06 in the whole stack": {"for_electrons": [1.64, 1.66], "for_holes": [2.6, 2.58]}, "PBEsol in Quantum ESPRESSO": {"for_electrons": [0.95, 1.07], "for_holes": [1.9, 1.78]}}, "upward_field_in_the_film_MV_per_cm": {"r²SCAN+rVV10": 0.6, "PBEsol": 0.7, "LDA": 0.6, "RPBE": 0.7, "TASK": 0.5, "HSE06 in the whole stack": 0.1, "PBEsol in Quantum ESPRESSO": 0.7}, "barriers_on_the_coarser_mesh_eV": {"r²SCAN+rVV10": {"for_electrons": [1.15, 1.34], "for_holes": [2.18, 1.99]}, "HSE06": {"for_electrons": [1.58, 1.69], "for_holes": [2.66, 2.55]}}, "run_times": ["search for an interface's structure with the learned potential PET-MAD, 2 runs (48 atoms): 219 to 228 s each on 32 vCPUs (AMD EPYC).", "first relaxation of a capacitor with the learned potential PET-MAD (72 atoms): 14 s on 8 vCPUs (AMD EPYC).", "PBEsol single points of a capacitor, and of a crystal that repeats its film's middle, in Quantum ESPRESSO (72 atoms): 1,146 s on 32 vCPUs (AMD EPYC)."]}